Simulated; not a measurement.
{"formula": "BaCu7Zn5", "space_group": "Imm2", "property": "Bader charges", "method": {"name": "r²SCAN, with Bader's analysis of the density", "program": "our DFT code", "known_error": "In our tests on over 100 crystals, our DFT code's and VASP's mean charges of an element differed by 0.01 e in the median, and by about 0.3 e at most, in perchlorates, where our DFT code's match a calculation with all the electrons."}, "notes": ["Sites are numbered by element in the order of the structure's list, and are given only where an element's atoms differ by 0.05 e or more.", "A Bader charge is not an oxidation state: in a salt it's usually smaller, and in an alloy it also counts how the atoms share the space.", "Our own script averages the atoms' charges, and gives any maximum of the density on a bond between two like atoms of a non-metal or metalloid to those atoms.", "Electrons between the atoms, as in an electride, count as an atom's unless the density has a maximum there."], "structure": {"cell": {"a": 4.85, "b": 9.066, "c": 8.985}, "sites": [["Ba", "2a", 0, 0, 0], ["Cu", "2a", 0, 0, 0.3626], ["Cu", "2a", 0, 0, 0.6435], ["Cu", "2b", 0, 0.5, 0.2412], ["Cu", "4d", 0, 0.2368, 0.5047], ["Cu", "4d", 0, 0.3582, 0.0061], ["Zn", "2b", 0, 0.5, 0.7641], ["Zn", "8e", 0.2512, 0.2469, 0.7545]], "relaxed_in": "r²SCAN", "starting_structure": "a guess, made by putting other elements into a known structure and scaling its cell"}, "values": {"mean_charges_e": {"Ba": 1.19, "Cu": -0.15, "Zn": -0.03}, "charges_of_unlike_sites_e": {"Cu1": -0.11, "Cu2": -0.05, "Cu3": -0.24, "Cu4": -0.24, "Cu5": -0.09}, "mean_basin_volumes_Å3": {"Ba": 24.1, "Cu": 14.4, "Zn": 14.5}}, "ground_state": {"method": "r²SCAN", "program": "our DFT code", "energy_above_hull_meV_per_atom": 114, "magnetic_order": "none"}, "run_times": {"this_property": ["Our DFT code, r²SCAN single point with Bader charges (13 atoms, 500 k-points): 27 s on 16 vCPUs (AMD EPYC)."]}}